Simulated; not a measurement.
{"series": "Adsorption of the hydrides of Ge, As, Se and Br on amorphous HfO₂ with 6.7 OH per nm²", "what_changes": "the element", "about": "These values are gathered from the members' own records, and the series may have further members that aren't given here. A pair of members is compared in the methods that have both. The methods disagree on it if two put it in opposite orders, each by more than any stated margin, and it's otherwise too close to tell if one is within that margin. Signs are counted likewise. A percentage is null where the mean size is within the margin. Agreement between methods doesn't show that they're right.", "quantities": [{"quantity": "adsorption energy, in eV", "methods_and_checks": ["Plane-wave PAW DFT, with one adsorbate in a periodic slab's cell. A learned potential proposed the poses, r²SCAN+rVV10 relaxed the best, and the other functionals took its lowest structure, which they relaxed again on metals and left as it was elsewhere, so another form may be lower in them. Each value is for the lowest structure found in which the adsorbate stays whole, counted from the clean slab and the free adsorbate, and is negative for binding. A member that reacted in every start, or in effect in its lowest structure, is missing. Reactions weren't searched for and no barrier was calculated, so a member with no remark on a lower product may be only metastable too. Members can also differ in their cell, as each one's coverage shows, and unlike surfaces in their slab's thickness and in how fully they're ended."], "members": [{"member": "GeH4", "note": "0.8 per nm²; H partly bonded to the surface's Hf at 2.59 Å, reaching below the outermost atoms; its class is unchecked against measurements", "r²SCAN+rVV10": -0.41, "rev-vdW-DF2": -0.32, "RPBE-D3": -0.42, "HSE06-D3": -0.53, "ωB97M-V": -0.46}, {"member": "AsH3", "note": "0.8 per nm²; As bonded to the surface's Hf at 3.15 Å, reaching below the outermost atoms; its class is unchecked against measurements", "r²SCAN+rVV10": -0.53, "rev-vdW-DF2": -0.43, "RPBE-D3": -0.52, "HSE06-D3": -0.68, "ωB97M-V": -0.59}, {"member": "H2Se", "note": "0.8 per nm²; Se bonded to the surface's Hf at 3.19 Å, reaching below the outermost atoms; its class is unchecked against measurements", "r²SCAN+rVV10": -0.63, "rev-vdW-DF2": -0.54, "RPBE-D3": -0.58, "HSE06-D3": -0.74, "ωB97M-V": -0.65}, {"member": "HBr", "note": "0.8 per nm²; Br partly bonded to the surface's Hf at 3.46 Å, reaching below the outermost atoms; the search also met a lower product of a reaction, at -1.47 eV in r²SCAN+rVV10; its class is unchecked against measurements", "r²SCAN+rVV10": -0.44, "rev-vdW-DF2": -0.36, "RPBE-D3": -0.39, "HSE06-D3": -0.51, "ωB97M-V": -0.48}], "agreement": {"margin": 0.05, "all methods": {"on_each_member's_sign": {"agree": 4, "disagree": 0}, "on_each_pair's_order": {"agree": 5, "disagree": 0, "too_close_to_tell": 1}}, "rev-vdW-DF2 against r²SCAN+rVV10": {"on_each_member's_sign": {"agree": 4, "disagree": 0}, "on_each_pair's_order": {"agree": 5, "disagree": 0, "too_close_to_tell": 1}, "mean_difference": 0.09, "mean_absolute_difference_as_percent_of_the_mean_size": 17.9, "mean_absolute_difference_in_changes_between_members_as_percent_of_their_mean_size": 8.0}, "RPBE-D3 against r²SCAN+rVV10": {"on_each_member's_sign": {"agree": 4, "disagree": 0}, "on_each_pair's_order": {"agree": 5, "disagree": 0, "too_close_to_tell": 1}, "mean_difference": 0.025, "mean_absolute_difference_as_percent_of_the_mean_size": 6.0, "mean_absolute_difference_in_changes_between_members_as_percent_of_their_mean_size": 29.3}, "HSE06-D3 against r²SCAN+rVV10": {"on_each_member's_sign": {"agree": 4, "disagree": 0}, "on_each_pair's_order": {"agree": 5, "disagree": 0, "too_close_to_tell": 1}, "mean_difference": -0.113, "mean_absolute_difference_as_percent_of_the_mean_size": 22.4, "mean_absolute_difference_in_changes_between_members_as_percent_of_their_mean_size": 33.3}, "ωB97M-V against r²SCAN+rVV10": {"on_each_member's_sign": {"agree": 4, "disagree": 0}, "on_each_pair's_order": {"agree": 5, "disagree": 0, "too_close_to_tell": 1}, "mean_difference": -0.0425, "mean_absolute_difference_as_percent_of_the_mean_size": 8.5, "mean_absolute_difference_in_changes_between_members_as_percent_of_their_mean_size": 17.3}}}]}